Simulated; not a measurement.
{"series": "Reactions with Si2H6 in the gas: silylation, by its Si–SiH3, at a precursor's dmap", "what_changes": "the precursor, which may be a fragment of one or the product of its earlier exchanges, and may never have been made", "about": "These values are gathered from the members' own records, and the series may have further members that aren't given here. A pair of members is compared in the methods that have both. The methods disagree on it if two put it in opposite orders, each by more than any stated margin, and it's otherwise too close to tell if one is within that margin. Signs are counted likewise. A percentage is null where the mean size is within the margin. Agreement between methods doesn't show that they're right.", "quantities": [{"quantity": "the reaction's enthalpy at 298 K, in kJ/mol", "methods_and_checks": ["Single points in def2-TZVPD in PySCF, on ωB97X-D3(BJ) structures (or in a few cases ωB97X-V's) that the learned potential OrbMol-v2 proposed, with harmonic thermal terms. Each is one reaction of free molecules in the gas, which was listed by rule, and the pair may react faster in another way. Against measurements on small molecules, ωB97M-V missed three of our five marks. Its reaction enthalpies are off by 7 kJ/mol on average (8%) in 27 cases with no transition metal, which passed, and by 20 (24%) in 14 with one, which missed. Its 16 rates of abstraction are off threefold on average, which passed. Its 12 other rates are off twentyfold, and their changes between like cases by 106%, which missed. The worst are its only two of transition metals: Ti(NMe2)4 with NH3 is ten million times too slow, for no known reason, and Fe(CO)4 with H2, which changes spin, 20,000 times too fast. Its 20 activation energies are off by 7 kJ/mol (42%), which missed. In that order CCSD(T), which lacks that Ti case, is off by 6%, 16%, elevenfold, eightfold and 21%. Four more cases have no calculated rate. Nearly all the rates are of silanes and germanes, and none is of Mo, W, Ru, Rh or Ir, nor of an exchange between centres, a silylation, an addition to an oxo or a transfer of O."], "members": [{"member": "Cu(dmap)2 + Si2H6 → Cu(SiH3)(dmap) + SiH3OCH(CH2N(CH3)2)(CH3) (dmap is 1-dimethylamino-2-propoxide, C5H12NO)", "ωB97M-V": 17.8, "PW6B95-D3(BJ)": 19.0, "PBE0-D3(BJ)": 23.0, "r²SCAN-D4": 24.5}, {"member": "Ni(dmap)2 + Si2H6 → Ni(SiH3)(dmap) + SiH3OCH(CH2N(CH3)2)(CH3) (dmap is 1-dimethylamino-2-propoxide, C5H12NO) (Ni(SiH3)(dmap) as a triplet)", "note": "Its own record has doubts.", "ωB97M-V": 48.1, "PW6B95-D3(BJ)": 50.1, "PBE0-D3(BJ)": 45.1, "r²SCAN-D4": 64.5}], "agreement": {"margin": 4.0, "all methods": {"on_each_member's_sign": {"agree": 2, "disagree": 0}, "on_each_pair's_order": {"agree": 1, "disagree": 0}}, "PW6B95-D3(BJ) against ωB97M-V": {"on_each_member's_sign": {"agree": 2, "disagree": 0}, "on_each_pair's_order": {"agree": 1, "disagree": 0}, "mean_difference": 1.6, "mean_absolute_difference_as_percent_of_the_mean_size": 4.9, "mean_absolute_difference_in_changes_between_members_as_percent_of_their_mean_size": 2.6}, "PBE0-D3(BJ) against ωB97M-V": {"on_each_member's_sign": {"agree": 2, "disagree": 0}, "on_each_pair's_order": {"agree": 1, "disagree": 0}, "mean_difference": 1.1, "mean_absolute_difference_as_percent_of_the_mean_size": 12.4, "mean_absolute_difference_in_changes_between_members_as_percent_of_their_mean_size": 27.1}, "r²SCAN-D4 against ωB97M-V": {"on_each_member's_sign": {"agree": 2, "disagree": 0}, "on_each_pair's_order": {"agree": 1, "disagree": 0}, "mean_difference": 11.5, "mean_absolute_difference_as_percent_of_the_mean_size": 35.1, "mean_absolute_difference_in_changes_between_members_as_percent_of_their_mean_size": 32.0}}}, {"quantity": "the enthalpy of the fastest path's highest saddle over the free reactants at 298 K, in kJ/mol", "methods_and_checks": ["Single points in def2-TZVPD in PySCF, on ωB97X-D3(BJ) structures (or in a few cases ωB97X-V's) that the learned potential OrbMol-v2 proposed, with harmonic thermal terms. Each is one reaction of free molecules in the gas, which was listed by rule, and the pair may react faster in another way. Against measurements on small molecules, ωB97M-V missed three of our five marks. Its reaction enthalpies are off by 7 kJ/mol on average (8%) in 27 cases with no transition metal, which passed, and by 20 (24%) in 14 with one, which missed. Its 16 rates of abstraction are off threefold on average, which passed. Its 12 other rates are off twentyfold, and their changes between like cases by 106%, which missed. The worst are its only two of transition metals: Ti(NMe2)4 with NH3 is ten million times too slow, for no known reason, and Fe(CO)4 with H2, which changes spin, 20,000 times too fast. Its 20 activation energies are off by 7 kJ/mol (42%), which missed. In that order CCSD(T), which lacks that Ti case, is off by 6%, 16%, elevenfold, eightfold and 21%. Four more cases have no calculated rate. Nearly all the rates are of silanes and germanes, and none is of Mo, W, Ru, Rh or Ir, nor of an exchange between centres, a silylation, an addition to an oxo or a transfer of O."], "members": [{"member": "Cu(dmap)2 + Si2H6 → Cu(SiH3)(dmap) + SiH3OCH(CH2N(CH3)2)(CH3) (dmap is 1-dimethylamino-2-propoxide, C5H12NO)", "ωB97M-V": 30.8, "PW6B95-D3(BJ)": 21.5, "PBE0-D3(BJ)": 26.7, "r²SCAN-D4": 24.5}, {"member": "Ni(dmap)2 + Si2H6 → Ni(SiH3)(dmap) + SiH3OCH(CH2N(CH3)2)(CH3) (dmap is 1-dimethylamino-2-propoxide, C5H12NO) (Ni(SiH3)(dmap) as a triplet)", "note": "Its own record has doubts.", "ωB97M-V": 17.8, "PW6B95-D3(BJ)": 8.7, "PBE0-D3(BJ)": 12.2, "r²SCAN-D4": 27.4}], "agreement": {"margin": 4.0, "all methods": {"on_each_member's_sign": {"agree": 2, "disagree": 0}, "on_each_pair's_order": {"agree": 0, "disagree": 0, "too_close_to_tell": 1}}, "PW6B95-D3(BJ) against ωB97M-V": {"on_each_member's_sign": {"agree": 2, "disagree": 0}, "on_each_pair's_order": {"agree": 1, "disagree": 0}, "mean_difference": -9.2, "mean_absolute_difference_as_percent_of_the_mean_size": 37.9, "mean_absolute_difference_in_changes_between_members_as_percent_of_their_mean_size": 1.5}, "PBE0-D3(BJ) against ωB97M-V": {"on_each_member's_sign": {"agree": 2, "disagree": 0}, "on_each_pair's_order": {"agree": 1, "disagree": 0}, "mean_difference": -4.85, "mean_absolute_difference_as_percent_of_the_mean_size": 20.0, "mean_absolute_difference_in_changes_between_members_as_percent_of_their_mean_size": 11.5}, "r²SCAN-D4 against ωB97M-V": {"on_each_member's_sign": {"agree": 2, "disagree": 0}, "on_each_pair's_order": {"agree": 0, "disagree": 0, "too_close_to_tell": 1}, "mean_difference": 1.65, "mean_absolute_difference_as_percent_of_the_mean_size": 32.7, "mean_absolute_difference_in_changes_between_members_as_percent_of_their_mean_size": 122.3}}}]}